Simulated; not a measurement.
{"material": "P6₃/mmc MoTe₂(0001) on Fd-3m CoCr₂O₄(111)", "family": "junctions of semiconductors and insulators", "design": {"substrate": "CoCr2O4", "film": "MoTe2", "fit": 1}, "method": "One abrupt interface between two stoichiometric slabs in vacuum, at 0 K, with the film strained to the substrate. Indices are on the axes of each space group's standard setting. Each crystal was relaxed beforehand in r²SCAN+rVV10 in VASP. The learned potential PET-MAD ranked its faces and endings, and with D3 chose the arrangement, and but for magnetic metals and some other magnets set the film's thinning and inner displacements and each slab's far face, which DFT holds as they are. r²SCAN+rVV10 in our DFT code (PAW, 480 eV, dipole correction) relaxed up to 6 Å on each side of the interface, and the same atoms of each slab alone, for up to three pairs of endings. The values are those of the pair with the highest work of separation less the cost of its two cuts, which is the potential's less what the bare slabs gain in DFT. Band edges are those of the unstrained bulk crystals in HSE06, plus any spin–orbit shift from r²SCAN in VASP, lined up by the atoms' potentials in each slab's middle, and followed to the interface along any field there.", "check_against_measurements": {"summary": "The valence offsets were compared with published measurements on 103 pairs, whatever face was measured, and the conduction offsets on 40, many of them derived from measured gaps. They were 0.91 and 0.93 eV off (root mean square). Half of the valence offsets were within 0.38 eV, but 19 missed by over 1 eV, and the worst by 3.9 eV. Sorted afterwards, those with a face that is said to be made neutral by a partly filled plane, or with a warning of a field, did no better than predicting no change, and those with a gap of over 6 eV were about 1.2 eV off. The work and the dipole are unchecked. About a fifth of the library was added after this comparison: most of its magnets, ordered alloys and semimetals, every crystal of over 24 atoms, and those with Pr, Nd or a noble gas.", "properties": {"valence offset": {"bar": "missed, with a mean error in a change of 0.92 eV, against a bar of 0.35 and 1.76 for predicting no change", "least_change_taken_as_resolved": "0.95 eV"}, "conduction offset": {"bar": "missed, with a mean error in a change of 0.70 eV, against a bar of 0.35 and 1.42 for predicting no change", "least_change_taken_as_resolved": "0.95 eV"}}}, "known_limit": "Our DFT code often warns that a k-mesh, which is shifted off Γ, lacks the crystal's symmetry. For 107 bulk crystals with that warning, the HSE06 gaps were within 0.1 eV of VASP's. Its effect on the slabs is untested.", "warnings": ["HSE06 can miss a magnet's gap by over 1 eV. It makes those of iron(III)'s and chromium(III)'s oxides too wide, and those of manganese(II)'s compounds too narrow.", "Nothing tests how far the two crystals would react in time, or whether this interface could be grown. Other faces, endings or oxygen contents can give very different values."], "caution": "Some of these results are doubtful; see the notes after them.", "substrate": {"formula": "CoCr2O4", "space_group": "Fd-3m", "lattice_lengths_A": [8.302, 8.302, 8.302], "face": "(111)", "cells_in_the_ending": 2, "outer_planes_before_relaxing": "O, Cr at 1.3 Å, Co₂ at 1.8 Å, O₇ at 2.5 Å", "on_the_relaxed_bare_face": "each element's outermost atom lies at a depth of 0.0 Å for O, 1.1 Å for Cr and 1.2 Å for Co", "hse06_gap_eV": 3.85, "r2scan_rvv10_gap_without_spin_orbit_coupling_eV": 1.65, "spin_orbit_coupling_included": false, "bare_ionisation_energy_eV": 6.65, "bare_electron_affinity_eV": 2.8}, "film": {"formula": "MoTe2", "space_group": "P6_3/mmc", "lattice_lengths_A": [3.546, 3.546, 14.239], "face": "(0001)", "cells_in_the_ending": 1, "outer_planes_before_relaxing": "Te, Mo at 1.8 Å", "on_the_relaxed_bare_face": "each element's outermost atom lies at a depth of 0.0 Å for Te and 1.8 Å for Mo", "note": "The lattice lengths are the unstrained crystal's, and the bare levels the strained film's.", "hse06_gap_eV": 1.21, "r2scan_rvv10_gap_without_spin_orbit_coupling_eV": 0.9, "spin_orbit_coupling_included": true, "bare_ionisation_energy_eV": 4.96, "bare_electron_affinity_eV": 3.75}, "fit": "6 cells of MoTe₂(0001) on 2 of CoCr₂O₄(111), with [1-100] along [10-1], in 59.7 Å² and 184 atoms; the film is strained by −4.4% and −4.4% in the plane and +3.6% along its normal", "values": {"valence_offset_eV": 1.17, "conduction_offset_eV": -1.48, "work_of_separation_J_per_m2": 0.36, "shortest_distance_across_A": 2.71, "interface_dipole_eV": -0.52, "alignment": "straddling (type I), with the lower conduction edge in MoTe₂ and the higher valence edge in MoTe₂"}, "standard_errors": {"valence_offset_eV": 0.01, "conduction_offset_eV": 0.01, "interface_dipole_eV": 0.01, "shortest_distance_across_A": 0.01}, "definitions": {"valence_offset_eV": "The film's valence edge less the substrate's.", "conduction_offset_eV": "The film's conduction edge less the substrate's.", "work_of_separation_J_per_m2": "The energy to part the interface into two relaxed slabs, with the film still strained.", "shortest_distance_across_A": "The shortest distance between an atom of the substrate and one of the film.", "interface_dipole_eV": "How far joining raises the film's levels against the substrate's, from where a common vacuum level puts them.", "standard_errors": "Rough allowances for tied endings, a field in a slab, charge in r²SCAN's bands or a semimetal's gap on the k-mesh. They aren't statistical, and leave out the method's own error."}, "search": ["the learned potential PET-MAD, with D3's dispersion, relaxed 32 placings of 2 pairs of endings, and has a work of separation of 0.38 J/m² for this one", "CoCr₂O₄(111) is made neutral by a partly filled outer plane, and ends, before relaxing and in 2 cells of its face, in O, Cr at 1.3 Å, Co₂ at 1.8 Å, O₇ at 2.5 Å", "MoTe₂ ends, before relaxing and in one cell of its face, in Te, Mo at 1.8 Å", "the potential has no spin, and was given Zn in place of Co and Ga in place of Cr"], "other_endings": ["in the same DFT with CoCr₂O₄ ending in O, Co at 0.7 Å, Cr at 1.3 Å, Co at 1.8 Å, which ranks 0.00 J/m² behind: valence offset +1.18 eV, conduction offset −1.46 eV, dipole −0.50 eV and work of separation 0.36 J/m², with a bare ionisation energy of 6.64 eV for CoCr₂O₄ and Te–O nearest across (its joined cell's furthest atom, of Co, moved 2.27 Å; less sure, for states deep in a bare slab's gap, a rearranged joined cell, a rearranged bare slab and an unsettled relaxation)", "another pair of endings ties with the first, in this ranking or in the potential's alone, so its values could have come first"], "bonding": "shortest distance across 2.71 Å (Te–O, the film's atom first); contacts within 1.17 times their covalent radii and 0.7 Å of both atoms' shortest: Te–Cr 1.7 per nm² at 2.95 Å", "magnetism": ["bulk CoCr₂O₄ is ferrimagnetic, with 2.6 µB on Co (opposed) and 2.8 µB on Cr and 3.0 µB for each formula unit, which came lowest from 7 collinear starts in VASP's r²SCAN before it was relaxed, by 5 meV for each magnetic atom; longer and non-collinear orders weren't tried, and the real crystal's may differ", "in our DFT code's spheres, which differ from VASP's, its magnetic atoms nearest the interface have 2.2 to 2.3 µB on Co and 2.3 µB on Cr, against 2.3 µB on Co and 2.2 µB on Cr at the bare face; inside the slab they have 2.4 µB on Cr and 2.4 µB on Co", "with spins started as in the bulk, the joined cell has 48.0 µB, and its parts 48.0"], "moments_of_the_structures_atoms_bohr_magnetons": [-0.13, 2.17, -2.27, -2.3, -0.05, -0.05, -0.06, -0.05, -0.09, 0.02, 0.04, 2.38, 2.33, 2.3, 2.31, 2.32, 2.37, -0.03, 0.0, -0.02, -0.04, -0.03, -0.04, -0.05, -0.04, -2.39, -2.37, 2.38, 2.4, -2.38, -2.38, -0.03, -0.03, -0.03, -0.04, -0.03, -0.04, -0.03, -0.04, 2.41, 2.41, 2.41, 2.41, 2.41, 2.41, -0.03, -0.03, -0.03, -0.03, -0.03, -0.03, -0.03, -0.03, -2.38, -2.38, 2.41, 2.41, -2.38, -2.38, -0.03, -0.03, -0.03, -0.03, -0.03, -0.03, -0.03, -0.03, 2.41, 2.41, 2.41, 2.42, 2.42, 2.41, -0.03, -0.03, -0.03, -0.03, -0.03, -0.03, -0.03, -0.03, -2.38, -2.38, 2.41, 2.39, -2.39, -2.39, -0.05, -0.04, -0.04, -0.05, -0.03, -0.03, -0.01, -0.03, 2.34, 2.32, 2.34, 2.37, 2.39, 2.38, 0.04, 0.01, -0.06, -0.1, -0.05, -0.03, -0.07, -2.25, -2.28, 2.26, -0.1, -0.0, 0.0, -0.0, 0.0, 0.0, -0.0, -0.0, 0.0, -0.0, -0.0, -0.0, -0.01, -0.0, 0.0, 0.0, 0.0, 0.0, -0.0, -0.0, 0.0, -0.0, -0.0, 0.01, -0.0, 0.0, 0.0, -0.0, 0.0, 0.0, -0.0, -0.0, -0.0, -0.0, -0.0, -0.01, -0.0, 0.0, 0.0, 0.0, 0.0, 0.0, -0.0, -0.0, -0.0, -0.0, -0.0, 0.01, -0.0, -0.0, 0.0, -0.0, 0.0, 0.0, -0.0, 0.0, 0.0, 0.0, 0.0, -0.01, -0.01, 0.0, 0.0, 0.0, -0.0, 0.0, -0.0, 0.0, 0.0, -0.0, -0.0, -0.0, -0.01], "structure": {"cell_A": [[5.871, 0.0, 0.0], [0.0, 10.168, 0.0], [0.0, 0.0, 64.0]], "symbols": "O Cr Co Co O O O O O O O Cr Cr Cr Cr Cr Cr O O O O O O O O Co Co Cr Cr Co Co O O O O O O O O Cr Cr Cr Cr Cr Cr O O O O O O O O Co Co Cr Cr Co Co O O O O O O O O Cr Cr Cr Cr Cr Cr O O O O O O O O Co Co Cr Cr Co Co O O O O O O O O Cr Cr Cr Cr Cr Cr O O O O O O O Co Co Cr O Te Mo Te Te Mo Te Te Mo Te Te Mo Te Te Mo Te Te Mo Te Te Mo Te Te Mo Te Te Mo Te Te Mo Te Te Mo Te Te Mo Te Te Mo Te Te Mo Te Te Mo Te Te Mo Te Te Mo Te Te Mo Te Te Mo Te Te Mo Te Te Mo Te Te Mo Te Te Mo Te Te Mo Te", "substrate_atoms": 112, "positions_from_the_learned_potential_A": [[2.18, 3.09, 7.5], [2.87, 2.0, 8.72], [1.74, 4.46, 8.71], [5.84, 0.05, 9.54], [4.24, 1.07, 9.66], [1.62, 0.98, 9.81], [2.97, 3.37, 10.07], [1.3, 5.91, 9.82], [0.02, 8.4, 9.89], [0.11, 3.47, 10.06], [3.04, 8.53, 9.97], [1.52, 2.58, 11.13], [4.47, 2.66, 11.0], [0.23, 5.07, 11.13], [4.49, 7.84, 11.03], [1.55, 7.59, 10.7], [2.91, 0.01, 10.97], [3.0, 1.67, 12.03], [5.84, 6.78, 11.95], [4.62, 4.23, 12.19], [1.42, 4.16, 12.32], [0.02, 1.86, 12.15], [1.61, 9.26, 12.13], [4.29, 9.35, 12.2], [2.98, 6.97, 12.07], [3.03, 5.17, 12.81], [0.06, 0.01, 12.84], [0.01, 3.39, 13.46], [2.9, 8.48, 13.38], [5.87, 6.78, 13.97], [2.94, 1.68, 14.0], [1.34, 2.62, 14.67], [4.53, 2.62, 14.67], [0.0, 4.94, 14.67], [4.27, 7.7, 14.67], [1.6, 7.7, 14.67], [2.94, 10.02, 14.67], [2.94, 5.08, 14.78], [0.0, 0.0, 14.78], [4.4, 4.24, 15.82], [1.47, 4.24, 15.82], [2.94, 6.78, 15.82], [1.47, 9.32, 15.82], [4.4, 9.32, 15.82], [0.0, 1.69, 15.82], [0.0, 3.39, 16.86], [2.94, 8.47, 16.86], [1.6, 5.86, 16.96], [4.27, 5.86, 16.96], [2.94, 3.54, 16.96], [4.53, 0.77, 16.96], [1.34, 0.77, 16.96], [0.0, 8.62, 16.96], [0.0, 6.78, 17.62], [2.94, 1.69, 17.62], [2.94, 5.08, 18.22], [0.0, 0.0, 18.22], [2.94, 8.47, 18.81], [0.0, 3.39, 18.81], [4.27, 4.31, 19.47], [1.6, 4.31, 19.47], [2.94, 6.63, 19.47], [1.34, 9.4, 19.47], [4.53, 9.4, 19.47], [0.0, 1.55, 19.47], [0.0, 6.78, 19.57], [2.94, 1.69, 19.57], [1.47, 5.93, 20.61], [4.4, 5.93, 20.61], [0.0, 8.47, 20.61], [4.4, 0.85, 20.61], [1.47, 0.85, 20.61], [2.94, 3.39, 20.61], [2.94, 5.08, 21.65], [0.0, 0.0, 21.65], [4.53, 7.55, 21.76], [1.34, 7.55, 21.76], [0.0, 5.23, 21.76], [1.6, 2.47, 21.76], [4.27, 2.47, 21.76], [2.94, 0.15, 21.76], [2.93, 8.47, 22.43], [0.01, 3.4, 22.41], [5.84, 6.78, 23.04], [2.94, 1.7, 22.96], [0.09, 10.08, 23.6], [2.99, 5.08, 23.58], [1.35, 5.9, 24.24], [4.54, 6.01, 24.3], [0.05, 8.29, 24.36], [4.36, 0.93, 24.12], [1.68, 0.86, 24.25], [2.95, 3.23, 24.28], [2.9, 8.46, 24.46], [0.07, 3.42, 24.41], [4.48, 7.65, 25.7], [1.54, 7.41, 25.39], [3.14, 10.17, 25.27], [1.54, 2.43, 25.43], [4.46, 2.51, 25.28], [5.84, 5.09, 25.43], [0.1, 6.73, 26.47], [3.06, 1.6, 26.38], [4.21, 9.33, 26.58], [2.94, 6.88, 26.55], [4.56, 4.13, 26.62], [1.34, 4.02, 26.78], [0.03, 1.74, 26.39], [4.59, 0.65, 27.63], [2.92, 5.07, 26.94], [5.81, 3.15, 27.68], [5.02, 2.04, 28.85], [4.04, 7.19, 56.5], [3.07, 5.5, 54.65], [4.04, 7.19, 52.8], [3.07, 5.5, 49.23], [4.05, 7.2, 47.38], [3.07, 5.5, 45.52], [4.05, 7.2, 41.85], [3.07, 5.5, 40.0], [4.05, 7.2, 38.14], [3.09, 5.47, 34.58], [4.06, 7.16, 32.71], [3.08, 5.48, 30.84], [4.04, 0.41, 56.5], [3.07, 8.89, 54.65], [4.04, 0.41, 52.8], [3.07, 8.89, 49.23], [4.05, 0.42, 47.38], [3.07, 8.89, 45.52], [4.05, 0.42, 41.85], [3.07, 8.89, 40.0], [4.05, 0.42, 38.14], [3.1, 8.84, 34.59], [4.06, 0.36, 32.72], [3.08, 8.85, 30.85], [1.11, 8.89, 56.5], [0.13, 7.19, 54.65], [1.11, 8.88, 52.8], [0.13, 7.2, 49.23], [1.11, 8.89, 47.38], [0.14, 7.2, 45.52], [1.11, 8.89, 41.85], [0.13, 7.2, 40.0], [1.11, 8.89, 38.14], [0.14, 7.16, 34.58], [1.15, 8.82, 32.74], [0.15, 7.17, 30.87], [4.04, 3.8, 56.5], [3.07, 2.11, 54.65], [4.04, 3.8, 52.8], [3.07, 2.11, 49.23], [4.05, 3.81, 47.38], [3.07, 2.11, 45.52], [4.05, 3.81, 41.85], [3.07, 2.11, 40.0], [4.05, 3.81, 38.14], [3.09, 2.08, 34.56], [4.05, 3.79, 32.7], [3.07, 2.07, 30.88], [1.11, 2.11, 56.5], [0.13, 0.41, 54.65], [1.11, 2.11, 52.8], [0.13, 0.42, 49.23], [1.11, 2.11, 47.38], [0.14, 0.42, 45.52], [1.11, 2.11, 41.85], [0.13, 0.42, 40.0], [1.11, 2.11, 38.14], [0.15, 0.37, 34.56], [1.12, 2.07, 32.73], [0.17, 0.35, 30.9], [1.11, 5.5, 56.5], [0.13, 3.8, 54.65], [1.11, 5.5, 52.8], [0.13, 3.81, 49.23], [1.11, 5.5, 47.38], [0.14, 3.81, 45.52], [1.11, 5.5, 41.85], [0.13, 3.81, 40.0], [1.11, 5.5, 38.14], [0.15, 3.78, 34.55], [1.15, 5.5, 32.73], [0.17, 3.8, 30.91]], "relaxed_positions_A": [[2.18, 3.09, 7.5], [2.87, 2.0, 8.72], [1.74, 4.46, 8.71], [5.84, 0.05, 9.54], [4.24, 1.07, 9.66], [1.62, 0.98, 9.81], [2.97, 3.37, 10.07], [1.3, 5.91, 9.82], [0.02, 8.4, 9.89], [0.11, 3.47, 10.06], [3.04, 8.53, 9.97], [1.52, 2.58, 11.13], [4.47, 2.66, 11.0], [0.23, 5.07, 11.13], [4.49, 7.84, 11.03], [1.55, 7.59, 10.7], [2.91, 0.01, 10.97], [3.0, 1.67, 12.03], [5.84, 6.78, 11.95], [4.62, 4.23, 12.19], [1.42, 4.16, 12.32], [0.02, 1.86, 12.15], [1.61, 9.26, 12.13], [4.29, 9.35, 12.2], [2.98, 6.97, 12.07], [3.03, 5.17, 12.81], [0.06, 0.01, 12.84], [0.01, 3.39, 13.46], [2.9, 8.48, 13.38], [5.87, 6.78, 13.97], [2.94, 1.68, 14.0], [1.34, 2.62, 14.67], [4.53, 2.62, 14.67], [0.0, 4.94, 14.67], [4.27, 7.7, 14.67], [1.6, 7.7, 14.67], [2.94, 10.02, 14.67], [2.94, 5.08, 14.78], [0.0, 0.0, 14.78], [4.4, 4.24, 15.82], [1.47, 4.24, 15.82], [2.94, 6.78, 15.82], [1.47, 9.32, 15.82], [4.4, 9.32, 15.82], [0.0, 1.69, 15.82], [0.0, 3.39, 16.86], [2.94, 8.47, 16.86], [1.6, 5.86, 16.96], [4.27, 5.86, 16.96], [2.94, 3.54, 16.96], [4.53, 0.77, 16.96], [1.34, 0.77, 16.96], [0.0, 8.62, 16.96], [0.0, 6.78, 17.62], [2.94, 1.69, 17.62], [2.94, 5.08, 18.22], [0.0, 0.0, 18.22], [2.94, 8.47, 18.81], [0.0, 3.39, 18.81], [4.27, 4.31, 19.47], [1.6, 4.31, 19.47], [2.94, 6.63, 19.47], [1.34, 9.4, 19.47], [4.53, 9.4, 19.47], [0.0, 1.55, 19.47], [0.0, 6.78, 19.57], [2.94, 1.69, 19.57], [1.47, 5.93, 20.61], [4.4, 5.93, 20.61], [0.0, 8.47, 20.61], [4.4, 0.85, 20.61], [1.47, 0.85, 20.61], [2.94, 3.39, 20.61], [2.94, 5.08, 21.65], [0.0, 0.0, 21.65], [4.53, 7.55, 21.76], [1.34, 7.55, 21.76], [0.0, 5.23, 21.76], [1.6, 2.47, 21.76], [4.27, 2.47, 21.76], [2.94, 0.15, 21.76], [2.94, 8.46, 22.44], [0.01, 3.39, 22.42], [5.87, 6.78, 23.03], [2.93, 1.7, 22.98], [0.06, 10.11, 23.61], [2.98, 5.09, 23.61], [1.35, 5.98, 24.25], [4.57, 5.99, 24.3], [0.04, 8.29, 24.31], [4.31, 0.93, 24.18], [1.63, 0.9, 24.24], [2.95, 3.24, 24.25], [2.94, 8.43, 24.4], [0.07, 3.39, 24.37], [4.44, 7.6, 25.53], [1.51, 7.47, 25.43], [3.08, 10.16, 25.3], [1.52, 2.49, 25.42], [4.44, 2.54, 25.34], [5.91, 5.07, 25.45], [0.06, 6.74, 26.43], [3.05, 1.62, 26.36], [4.29, 9.3, 26.47], [2.94, 6.81, 26.48], [4.58, 4.12, 26.6], [1.34, 4.08, 26.66], [0.01, 1.82, 26.45], [4.7, 0.56, 27.57], [2.95, 5.05, 27.04], [5.79, 3.19, 27.81], [4.89, 1.96, 28.76], [3.99, 7.13, 56.28], [3.02, 5.43, 54.43], [3.99, 7.13, 52.57], [3.02, 5.44, 49.0], [3.99, 7.14, 47.15], [3.02, 5.44, 45.29], [3.99, 7.14, 41.63], [3.02, 5.44, 39.77], [3.99, 7.13, 37.92], [3.02, 5.44, 34.36], [4.0, 7.13, 32.5], [3.01, 5.44, 30.62], [3.99, 0.35, 56.28], [3.02, 8.82, 54.43], [3.99, 0.35, 52.57], [3.02, 8.83, 49.0], [3.99, 0.36, 47.15], [3.02, 8.83, 45.29], [3.99, 0.36, 41.63], [3.02, 8.83, 39.77], [3.99, 0.36, 37.92], [3.03, 8.82, 34.37], [3.98, 0.36, 32.51], [3.01, 8.83, 30.65], [1.06, 8.82, 56.28], [0.08, 7.13, 54.43], [1.06, 8.82, 52.57], [0.08, 7.14, 49.0], [1.06, 8.83, 47.15], [0.08, 7.14, 45.29], [1.06, 8.83, 41.63], [0.08, 7.13, 39.77], [1.06, 8.83, 37.92], [0.07, 7.13, 34.38], [1.07, 8.8, 32.53], [0.08, 7.15, 30.64], [3.99, 3.74, 56.28], [3.02, 2.04, 54.43], [3.99, 3.74, 52.57], [3.02, 2.05, 49.0], [3.99, 3.75, 47.15], [3.02, 2.05, 45.29], [3.99, 3.75, 41.63], [3.02, 2.05, 39.77], [3.99, 3.74, 37.92], [3.0, 2.05, 34.37], [3.96, 3.74, 32.49], [2.96, 2.04, 30.66], [1.06, 2.05, 56.28], [0.08, 0.35, 54.43], [1.06, 2.04, 52.57], [0.08, 0.36, 49.0], [1.06, 2.05, 47.15], [0.08, 0.36, 45.29], [1.06, 2.05, 41.63], [0.08, 0.35, 39.77], [1.06, 2.05, 37.92], [0.07, 0.34, 34.37], [1.04, 2.04, 32.53], [0.09, 0.31, 30.7], [1.06, 5.43, 56.28], [0.08, 3.74, 54.43], [1.06, 5.43, 52.57], [0.08, 3.75, 49.0], [1.06, 5.44, 47.15], [0.08, 3.75, 45.29], [1.06, 5.44, 41.63], [0.08, 3.74, 39.77], [1.06, 5.44, 37.92], [0.06, 3.76, 34.35], [1.07, 5.48, 32.5], [0.09, 3.78, 30.7]], "largest_force_eV_per_A": 0.109}, "notes_on_the_results": {"warnings": ["Alone, the slab of CoCr₂O₄ has states deep in its gap, as a face that isn't fully reconstructed does. Its bare levels, the dipole and the work may therefore be far from a real surface's, and so may the line-up where the crystals hardly bond.", "The joined cell has rearranged, moving an atom of Co in CoCr₂O₄ by 1.3 Å, and another search could end elsewhere.", "Alone, the slab of CoCr₂O₄ has rearranged, moving an atom of Co by 1.4 Å, much as in the joined cell. Its bare levels are that slab's, and the work is measured against it.", "Relaxation hadn't settled in the joined cell (0.11 eV/Å)."]}, "run_times": ["structure search with the learned potential PET-MAD and D3 (184 atoms): 392 s on 16 vCPUs (Intel Xeon).", "r²SCAN+rVV10 potentials and edges of a bulk crystal in our DFT code, 2 runs (6 to 14 atoms): 4 to 11 s each on 16 vCPUs (AMD EPYC).", "HSE06 band edges of a bulk crystal in our DFT code, 2 runs (6 to 14 atoms): 31 to 33 s each on 16 vCPUs (AMD EPYC, Intel Xeon).", "r²SCAN+rVV10 relaxation of a slab in our DFT code, 6 runs (184 atoms): 3,709 to 4,689 s each on 60 vCPUs (Intel Xeon).", "r²SCAN+rVV10 single point of a slab in our DFT code, 2 runs (184 atoms): 1,183 to 1,274 s each on 60 vCPUs (Intel Xeon).", "r²SCAN+rVV10 relaxation of a slab in our DFT code, 4 runs (72 to 112 atoms): 97 to 3,857 s each on 16 vCPUs (Intel Xeon).", "r²SCAN+rVV10 single point of a slab in our DFT code, 3 runs (72 to 112 atoms): 96 to 436 s each on 16 vCPUs (Intel Xeon)."]}